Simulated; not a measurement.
{"formula": "Li2B24C", "space_group": "P-4n2", "property": "orbital make-up of the electronic states", "method": {"name": "r²SCAN, with Löwdin's projections of the states", "program": "our DFT code", "known_error": "In our tests on 61 crystals, our DFT code and VASP agreed within 0.05 eV on a centre and 1 point on a share nine times in ten, but another choice of orbitals often changes a share by 10 to 60% of itself, and typically moves a centre by 0.1 eV, or by 0.3 for an early metal's d and 0.7 for a metal's p."}, "notes": ["Our DFT code projects the states on free atoms' orbitals, made orthogonal by Löwdin's method, and our own script averages over energy, so counts and shares are approximate.", "A shell's centre is the mean energy of the middle 80% of its filled states, over all its element's atoms, and its marks are the means around their 10% and 90% points. Its count includes its share of the bonds, so a formally empty shell has one too.", "Energies are from the Fermi level, and states are counted down to −17 eV. A shell may have gaps between its marks, so its centre is a mean and needn't be a level. Weight in a distant band can pull a mark far out, and the centre too.", "Densities of states are of both spins, and are converged to about 5%, except beside narrow peaks and in dips. Those at the Fermi level are averaged over about 0.1 eV, so beside a steep edge they take in its tail.", "The rest of the states lies in shells that aren't named, such as most elements' outer s, or in no orbital, as between the atoms. Most metals' empty p shells aren't projected on, so their neighbours' counts and shares take in part of that weight."], "values": {"filled_shells": {"B 2p": {"electrons_per_atom": 2.4, "centre_eV": -4.42, "lower_mark_eV": null, "upper_mark_eV": -0.9}, "C 2p": {"electrons_per_atom": 3.3, "centre_eV": -3.89, "lower_mark_eV": -8.2, "upper_mark_eV": -0.9}}, "states_at_the_fermi_level_per_eV_per_atom": 0.18, "mean_states_per_eV_per_atom_in_ranges_from_the_fermi_level": {"−1.5 to 0 eV": 0.31, "−0.3 to 0 eV": 0.24, "0 to 0.3 eV": 0.15, "0 to 1.5 eV": 0.049}, "shares_at_the_fermi_level_percent": {"B 2p": 83, "C 2p": 11, "the rest": 6}, "states_at_the_fermi_level_per_eV_per_atom_of_its_element": {"B 2p": 0.17, "C 2p": 0.53}}, "structure": {"cell": {"a": 8.862, "c": 4.988}, "sites": [["Li", "2a", 0, 0, 0], ["Li", "2c", 0, 0.5, 0.25], ["B", "8i", 0.0774, 0.2377, 0.9168], ["B", "8i", 0.0794, 0.3282, 0.5966], ["B", "8i", 0.0886, 0.7714, 0.0856], ["B", "8i", 0.0942, 0.6863, 0.4115], ["B", "8i", 0.1174, 0.1272, 0.6209], ["B", "8i", 0.2373, 0.2498, 0.4236], ["C", "2b", 0, 0, 0.5]], "relaxed_in": "r²SCAN", "starting_structure": "a guess, made by putting other elements into another crystal's structure, and relaxing or resizing it with learned potentials"}, "ground_state": {"method": "r²SCAN", "program": "our DFT code", "energy_above_hull_meV_per_atom": 14, "magnetic_order": "none"}, "notes_on_the_results": {"notes": ["Part of B 2p lies far down, among the s bands, which pull its lower mark down to −11.0 eV, so that isn't given as a value.", "Within 1.5 eV of the Fermi level the density of states, per eV and atom and averaged over about 0.1 eV, is highest (0.39) at −1.35 eV. Within 1.5 eV of the Fermi level it is lowest (0.000) at the upper end of that range.", "The remaining notes are on the crystal's structure and ground state.", "The ground state's Fermi level lies about 0.7 eV below a gap of about 2.8 eV, with 4 holes between them for every 54 atoms."]}, "run_times": {"this_property": ["Our DFT code, r²SCAN single point with density of states (54 atoms, 112 k-points, 832-point k-mesh for the density of states): 2.8 min on 16 vCPUs (Intel Xeon)."]}}